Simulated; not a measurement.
{"film": "amorphous In–Ga–Zn oxide (In:Ga:Zn = 4:1:1)", "defect": "a doubly ionised oxygen vacancy", "series": "Oxygen vacancies in whole cells of amorphous In–Ga–Zn oxides, from film to film", "method": "Plane-wave PAW DFT in our DFT code, at the one k-point (¼, ¼, ¼) and at the film's own fixed lattice. r²SCAN found the structures, with the middle of a smooth cutoff at 330 eV in the searches and then at 540 eV. HSE06, DD-PBE0 and HISS are single points at those structures, at 510 eV. DD-PBE0 has 1/ε∞ = 0.257 of exact exchange, by the film's calculated ε∞, and HISS is a double range-separated hybrid. An even number of electrons was relaxed without spin, and then tested for a lower magnetic state in r²SCAN, but not in the hybrids. \"HSE06, relaxed\" has each structure converged again in HSE06. The search alone was at the k-point (½, ½, ½). A site is named by the metals about its O in the perfect film. A vacancy's site is the O's place that is left over when all O are matched to those by the least movement. The vacancy was relaxed at every O, and again with each near O halfway into it. Further starts came from a learned potential, which relaxed nine hard shakes at every O, and annealed the 16 lowest sites for 16 ps at up to 900 K. The neutral vacancy was relaxed at every O and about the lowest ionised forms, with metals drawn together, but had no anneal of its own, which may raise the level. A neutral form counts only if it keeps its electrons, though one that gives them to the conduction band may lie lower. A minimum or a hop wasn't kept if its atoms that move over 0.5 Å (16 or more, for a neutral form) form a chain across the cell, and so join their own images. A glass can relax for good when it's disturbed. So at low or limiting minima the defect was undone and the film relaxed, and any gain of over 0.05 eV was added back there, and at each minimum that is nearer to that film than to the first. That test can miss a gain, so a low site may still owe some of its depth to one. It can also find a gain that a form hadn't taken, which puts that form too high. A vacancy's O was put back in its own place and in other holes, 24 of them for the lowest sites. Hops between those minima were then tried in rounds, the likeliest to carry the flow first, by nudged elastic bands, and each saddle was converged and relaxed down both sides. It gets the lesser of their gains, and lies no lower than either. A converged elastic band also joins its own ends, at its top, and a low one that failed to was run longer, with twice the images. A band can step over a narrow saddle or a gain, or pass through a minimum or a hop that spans the cell, and so may join its ends too low. A minimum's chain across the cell was counted from the first film. But once the search had ended, up to two refused minima of charge +2 were tested further, if they lay over 0.05 eV under the lowest and had no chain as counted from a film that had relaxed for good. Each was kept if it stayed that low after more tests for a gain, and also after allowing for its change against plain vacancies in a cell four times as large. A gain that those tests found was also added back at any kept minimum that is nearer to its film than to every earlier one. The long-range barrier is the top of the lowest way that was found from a site to its own periodic image, over the cell's lowest site, without the zero-point energy. The diffusivity D is that of one defect in equilibrium on the whole periodic network, as the mean of three axes. The search aims at the lowest way in any direction, so D is often that of one channel, which repeats from cell to cell. Rates are from harmonic transition-state theory with quantum modes and no thermal expansion, times Skodje and Truhlar's tunnelling factor for a parabolic barrier. A prefactor is one saddle's rate divided by exp(−barrier/kT), so it includes the zero-point energy, which the barrier leaves out. Every method's rate has r²SCAN's prefactor, in which any other mode within 15 cm⁻¹ of zero counts as 15. The modes are the whole cell's, at the search's settings. A site's share of the time includes its vibrations' free energy, and a rate from the lowest site counts only for that site's share. Only the sites and saddles that matter most were converged at 540 eV, and have their own hybrids and modes. The rest keep the search's energies, moved as those moved on average, though a hybrid can reorder them by a few tenths of an eV. A linear fit of ours, of the hybrids' energies to interatomic distances, then picked any further minima of charge +2 that a hybrid might put under the lowest, and up to three of those were converged too. One was passed over if it lay in another relaxed film, or if its own or a neighbour's undoing showed a gain in r²SCAN, or by that fit one of over half its depth in a hybrid. No value is the fit's. It also picked saddles to converge, where their assumed heights made a hybrid's way across seem too low or too high. A step's free energy is never taken as lower than that of either end. Where unconverged minima more than halved D in that way, the weightiest were converged too. A missed hop would make D too low, and a missed deeper site too high. A real film also has rarer and deeper sites than one cell, and other defects that trap, so fewer defects should move more slowly there. A formation energy has the Fermi level at the same method's conduction edge, with the atoms at rest, counts O from ½O₂ and H from ½H₂, and has Kumagai and Oba's correction for a charge's images, as the mean over the cell's converged structures at that charge. The level is the Fermi level at which the lowest forms that were found at the two charges tie, wherever they lie in the cell. It's counted from that edge, so one in the gap is negative. D is the vacancy's, as the net flow of O that it carries, and not a tracer's. D at the edge is for the Fermi level at the conduction edge, if the ionised vacancy freely becomes the cell's lowest neutral one, which is assumed not to move. That one's hops would raise it, and a lower neutral form would lower it. It leaves out the charge +1, and the change in vibrations between those two. In, Ga and Zn count as bonded to O within 2.65, 2.35 and 2.5 Å, and to H within 2.45, 2.2 and 2.25. A bond to O is broken or made if it passes that by 0.15 Å on both sides.", "film's_making": "The film is modelled by 7 cubic, periodic and stoichiometric cells of 174 atoms, with no surface and no hydrogen of their own. A learned potential cooled each from a melt, at 10 K/ps from 1,900 to 700 K, at no pressure. 1 more of this film's cells was dropped for beginning to crystallise. r²SCAN relaxed the cells to zero pressure, though a cube keeps a shear stress of about 1 GPa, and aged them: it put a vacancy (neutral, and +2) or a proton at each O, or a hydride beside each metal atom, relaxed, undid that and relaxed again, and kept any form that was over 0.04 eV lower with no O–O or metal–metal bond. A wider search can still find lower ones. A sputtered or ALD film isn't made so, and its structure may differ.", "known_errors": "An ionised vacancy's change fills much of so small a cell, so one cell's figures are rough. In six cells of different compositions, r²SCAN's search went on with more starts at every O, about 65% more hops and a longer anneal at 1,000 K. That found a lower way across in three, by 0.10 to 0.32 eV, and moved the barrier by 0.13 eV (root mean square; 9%) and D at 300 °C by 0.9 of a decade. In 12 cells the lowest site and the two weightiest saddles were converged again in a cell eight times as large, in r²SCAN at the lower cutoff and with no new search. The heights of 19 saddles moved by 0.27 eV (root mean square; 19% of the mean barrier), and by up to 0.8, while 5 didn't converge. None of those cells was of lowered density. A minimum that is nearer to several relaxed films than to the first takes the greatest of their gains, which may be too much. At the search's own sites every method takes r²SCAN's gain, which the lowest has in about a third of the cells. Some of a site's depth in a hybrid may be a gain of the film's that r²SCAN lacks. The remaining tests were of single hops in such films. At the full cutoff and with opposite finite differences, 12 hops' r²SCAN prefactors moved by 0.08 of a decade (root mean square; 20%), but the harmonic approximation itself wasn't tested. At the same structures, 31 r²SCAN barriers differed in VASP by 0.05 eV (root mean square; 6%). Against the RPA at the same structures, 36 barriers of defects with H were on average 12% lower in r²SCAN, and 7 to 8% in HSE06 and DD-PBE0, while HISS's scattered by 12%. For 24 of bare vacancies, the root mean square difference was 5% in HSE06 and DD-PBE0, 10% in r²SCAN and 14% in HISS.", "lab_check": "We found no measured barrier or rate that is known to be this defect's, so these values are unchecked. Models of films' anneals and transistors' drift that were built on like calculations have missed their tests against measurements.", "cell": {"name": "cell 5", "atoms": "In48 Ga12 Zn12 O102", "side_Å": 13.17, "film's_density_g/cm³": 6.37, "defects_per_cm³": "4e+20"}, "search": "745 relaxations and 630 tried hops gave 384 minima and 275 saddles that were kept. Of those, 2 sites and 21 tops were converged at 540 eV and kept, which in r²SCAN at 300 °C have 100% of the defect's time and 80% of the resistance. The main ones are given.", "lowest_sites": [{"site": "O 126 (In2GaZn)", "film's_change": {"furthest_move": "In by 1.86 Å", "move_over_0.5_Å": "3 In and 7 O", "bonds_broken": "7 In–O", "bonds_made": "6 In–O, 1 Ga–O and 1 Zn–O"}, "over_the_lowest_eV": {"r²SCAN": 0.0, "HSE06": 0.0, "DD-PBE0": 0.0, "HISS": 0.0, "HSE06, relaxed": 0.0}, "share_of_the_defect's_time_in_r²SCAN": {"100 °C": "100%", "400 °C": "98%"}, "notes": ["Here or in a minimum beside it the film itself has relaxed for good, for which 0.06 eV, from the search, was added to every method's energy."]}, {"site": "O 107 (In2Zn)", "film's_change": {"furthest_move": "O by 1.08 Å", "move_over_0.5_Å": "1 O and 1 Zn", "bonds_broken": "2 In–O, 1 Ga–O and 1 Zn–O", "bonds_made": "1 In–O and 1 Zn–O"}, "over_the_lowest_eV": {"r²SCAN": 0.29, "HSE06": 0.18, "DD-PBE0": 0.16, "HISS": 0.03, "HSE06, relaxed": 0.18}, "share_of_the_defect's_time_in_r²SCAN": {"100 °C": "0%", "400 °C": "2%"}, "notes": ["Here or in a minimum beside it the film itself has relaxed for good, for which 0.05 eV, from the search, was added to every method's energy."]}], "lowest_way_across_in_r²SCAN": {"steps": 14, "sites": "O 144 (In2Ga), O 137 (In3Zn), O 107 (In2Zn), O 105 (In3Zn2), O 134 (In4), O 160 (In4), O 123 (In3Zn), O 79 (In3Ga), O 122 (In2Ga), O 144 (In2Ga)"}, "limiting_steps": [{"step": "O moves into the vacancy", "top": "a saddle", "sites": ["In3Zn", "In2Ga"], "O_moves_Å": 2.23, "film's_change": {"furthest_move": "O by 2.23 Å", "move_over_0.5_Å": "7 O, 1 Zn, 1 In and 1 Ga", "bonds_broken": "5 In–O, 1 Ga–O and 1 Zn–O", "bonds_made": "9 In–O and 1 Ga–O"}, "moving_O's_metals": "Zn at 1.98 Å (4 O), In at 2.21 Å (5 O), In at 2.27 Å (6 O)", "atoms_within_3.5_Å_of_the_moving_O_xyz": "O 0.00 0.00 0.00; Zn -1.91 -0.50 -0.12; In 0.59 -1.63 -1.37; In 1.56 -0.40 1.60; Ga 1.34 1.26 -1.57; O 2.24 1.29 0.20; O 1.55 -2.12 0.42; In -1.32 1.56 1.79; O 0.74 -0.03 -2.77; O -0.15 2.86 0.41; O -1.68 -1.87 -1.46; O -2.59 1.35 0.05; O 0.77 1.43 2.54; O -2.55 -0.94 1.68; Zn -1.72 2.86 -0.92", "imaginary_wavenumber_cm⁻¹": 122, "over_the_lowest_site_eV": {"r²SCAN": 1.66, "HSE06": 1.87, "DD-PBE0": 1.89, "HISS": 2.23, "HSE06, relaxed": 1.88}, "prefactor_from_r²SCAN's_lowest_site_THz": {"100 °C": 790.0, "200 °C": 560.0, "300 °C": 460.0, "400 °C": 410.0}, "share_of_the_network's_resistance_in_r²SCAN": {"100 °C": "59%", "400 °C": "52%"}, "notes": ["Here or in a minimum beside it the film itself has relaxed for good, for which 0.05 eV, from the search, was added to every method's energy."]}, {"step": "the film rearranges about the defect", "top": "a saddle", "sites": ["In3Zn"], "O_moves_Å": 0.69, "film's_change": {"furthest_move": "O by 1.91 Å", "move_over_0.5_Å": "9 O, 1 Ga and 2 In", "bonds_broken": "7 In–O, 1 Ga–O and 2 Zn–O", "bonds_made": "5 In–O, 2 Ga–O and 2 Zn–O"}, "moving_O's_metals": "Zn at 2.00 Å (4 O), In at 2.12 Å (6 O), In at 2.46 Å (6 O)", "atoms_within_3.5_Å_of_the_moving_O_xyz": "O 0.00 0.00 0.00; Zn -1.97 -0.26 0.24; In 0.29 -1.98 -0.70; Ga 0.57 0.94 -2.16; In 0.94 -0.26 2.26; O 0.44 -2.21 1.51; O 0.20 -0.89 -2.63; O 1.98 1.48 1.55; O -2.16 -1.78 -0.96; O -0.20 2.58 -1.73; O 2.41 1.18 -1.80; O -2.96 1.43 0.51; O -0.54 3.20 0.81; In 3.24 0.97 0.06; O -0.20 1.52 3.05", "imaginary_wavenumber_cm⁻¹": 110, "over_the_lowest_site_eV": {"r²SCAN": 1.63, "HSE06": 1.76, "DD-PBE0": 1.78, "HISS": 2.1, "HSE06, relaxed": 1.76}, "prefactor_from_r²SCAN's_lowest_site_THz": {"100 °C": 71.0, "200 °C": 57.0, "300 °C": 50.0, "400 °C": 47.0}, "share_of_the_network's_resistance_in_r²SCAN": {"100 °C": "10%", "400 °C": "5%"}}, {"step": "the film rearranges about the defect", "top": "a saddle", "sites": ["In3"], "O_moves_Å": 1.44, "film's_change": {"furthest_move": "O by 1.44 Å", "move_over_0.5_Å": "5 O", "bonds_broken": "2 In–O", "bonds_made": "2 In–O, 2 Ga–O and 1 Zn–O"}, "moving_O's_metals": "In at 2.08 Å (5 O), In at 2.11 Å (5 O), In at 2.38 Å (6 O)", "atoms_within_3.5_Å_of_the_moving_O_xyz": "O 0.00 0.00 0.00; In 1.88 0.87 0.14; In -0.79 -1.85 -0.63; Ga -0.42 1.03 -2.08; In -0.21 -0.30 2.35; O -1.75 -1.46 1.30; O 1.03 1.57 1.98; O -1.10 -0.69 -2.41; O 1.43 1.42 -1.88; O 0.91 -2.56 -1.86; O 3.23 -0.59 0.43; O -1.30 2.60 -1.62; O 1.61 -1.09 2.86", "imaginary_wavenumber_cm⁻¹": 100, "over_the_lowest_site_eV": {"r²SCAN": 1.66, "HSE06": 1.85, "DD-PBE0": 1.86, "HISS": 2.16, "HSE06, relaxed": 1.85}, "prefactor_from_r²SCAN's_lowest_site_THz": {"100 °C": 190.0, "200 °C": 160.0, "300 °C": 150.0, "400 °C": 140.0}, "share_of_the_network's_resistance_in_r²SCAN": {"100 °C": "9%", "400 °C": "7%"}}, {"step": "the film rearranges about the defect", "top": "a saddle", "sites": ["In2Ga", "In2Ga"], "O_moves_Å": 0.52, "film's_change": {"furthest_move": "Ga by 0.98 Å", "move_over_0.5_Å": "1 Ga and 1 O", "bonds_broken": "2 In–O and 1 Ga–O", "bonds_made": "2 Ga–O"}, "moving_O's_metals": "Ga at 1.80 Å (4 O), In at 2.02 Å (4 O)", "atoms_within_3.5_Å_of_the_moving_O_xyz": "O 0.00 0.00 0.00; Ga 0.66 1.40 0.91; In 0.08 -1.78 0.95; O 0.44 2.84 -0.20; In -0.63 -0.73 -2.80; O -2.15 -2.07 0.81; O 2.84 1.23 -0.09; O -0.04 -3.05 -0.71; O 1.60 -1.04 -2.53; O 1.72 1.00 2.50; O -0.91 -0.64 3.19; O -0.51 2.42 2.42; In -0.91 2.81 -1.85", "imaginary_wavenumber_cm⁻¹": 86, "over_the_lowest_site_eV": {"r²SCAN": 1.61, "HSE06": 1.82, "DD-PBE0": 1.83, "HISS": 2.11, "HSE06, relaxed": 1.84}, "prefactor_from_r²SCAN's_lowest_site_THz": {"100 °C": 800.0, "200 °C": 590.0, "300 °C": 490.0, "400 °C": 450.0}, "share_of_the_network's_resistance_in_r²SCAN": {"100 °C": "1%", "400 °C": "1%"}, "sets_the_barrier_in": ["r²SCAN"], "notes": ["Here or in a minimum beside it the film itself has relaxed for good, for which 0.37 eV, from the search, was added to every method's energy."]}, {"step": "O moves into the vacancy", "top": "a saddle", "sites": ["In2Ga", "In2GaZn"], "O_moves_Å": 1.9, "film's_change": {"furthest_move": "O by 2.38 Å", "move_over_0.5_Å": "12 O, 3 In and 2 Ga", "bonds_broken": "6 In–O and 1 Ga–O", "bonds_made": "8 In–O and 3 Ga–O"}, "moving_O's_metals": "Ga at 1.83 Å (4 O), In at 2.05 Å (5 O), In at 2.14 Å (5 O)", "atoms_within_3.5_Å_of_the_moving_O_xyz": "O 0.00 0.00 0.00; Ga 0.05 0.01 1.83; In -0.71 1.51 -1.19; In 1.83 -0.67 -0.89; O 1.30 -2.33 0.46; O 1.49 1.56 -1.69; O -0.94 1.39 2.43; O -0.86 -1.42 2.61; O 1.72 -0.14 2.58; O -0.84 0.41 -3.02; O -3.06 -0.10 0.79; In -2.84 -1.90 -0.20; O 1.44 -1.88 -2.53", "imaginary_wavenumber_cm⁻¹": 87, "over_the_lowest_site_eV": {"r²SCAN": 1.59, "HSE06": 1.46, "DD-PBE0": 1.45, "HISS": 1.36, "HSE06, relaxed": 1.46}, "prefactor_from_r²SCAN's_lowest_site_THz": {"100 °C": 0.6, "200 °C": 0.82, "300 °C": 0.97, "400 °C": 1.1}, "share_of_the_network's_resistance_in_r²SCAN": {"100 °C": "0%", "400 °C": "0%"}, "sets_the_barrier_in": ["HISS", "HSE06, relaxed"]}, {"step": "the film rearranges about the defect", "top": "a saddle", "sites": ["In3"], "O_moves_Å": 1.19, "film's_change": {"furthest_move": "O by 1.19 Å", "move_over_0.5_Å": "2 O", "bonds_broken": "1 In–O and 1 Zn–O", "bonds_made": "2 In–O"}, "moving_O's_metals": "Zn at 1.98 Å (4 O), In at 2.08 Å (5 O), In at 2.18 Å (5 O)", "atoms_within_3.5_Å_of_the_moving_O_xyz": "O 0.00 0.00 0.00; Zn -1.69 0.15 -1.02; In 1.78 0.43 0.98; In -0.92 -1.25 1.52; O -2.55 -0.11 0.81; In -1.24 2.19 0.94; O 0.90 -0.82 2.45; O 1.91 0.68 -2.03; O 0.84 2.19 1.82; O -1.64 -0.91 -2.55; O -2.26 2.04 -0.96; In 1.74 -1.30 -2.39; O -1.44 -3.06 0.67; O 0.01 3.47 -0.40", "imaginary_wavenumber_cm⁻¹": 118, "over_the_lowest_site_eV": {"r²SCAN": 1.65, "HSE06": 1.48, "DD-PBE0": 1.47, "HISS": 1.34, "HSE06, relaxed": 1.45}, "prefactor_from_r²SCAN's_lowest_site_THz": {"100 °C": 1.2, "200 °C": 1.6, "300 °C": 1.9, "400 °C": 2.1}, "share_of_the_network's_resistance_in_r²SCAN": {"100 °C": "0%", "400 °C": "0%"}, "sets_the_barrier_in": ["HSE06", "DD-PBE0"]}], "long-range_barrier_eV": {"r²SCAN": 1.61, "HSE06": 1.48, "DD-PBE0": 1.47, "HISS": 1.36, "HSE06, relaxed": 1.46}, "its_range_across_methods": {"eV": 0.26, "percent_of_their_mean": 17}, "that_barrier_plus_the_lowest_site's_formation_energy_eV": {"r²SCAN": 2.99, "HSE06": 3.06, "DD-PBE0": 3.74, "HISS": 4.04, "HSE06, relaxed": 3.1}, "plainly_relaxed_vacancies_over_the_lowest_site_in_r²SCAN_eV": {"least": 0.5, "median": 1.66}, "level_(+2/0)_between_the_lowest_forms,_from_the_conduction_edge_eV": {"r²SCAN": 0.71, "HSE06": 0.51, "DD-PBE0": 0.17, "HISS": 0.15, "HSE06, relaxed": 0.48}, "diffusivity": {"100 °C": {"log10_of_D_in_cm²/s": {"r²SCAN": -21.5, "HSE06": -22.1, "DD-PBE0": -22.0, "HISS": -20.9, "HSE06, relaxed": -22.0}, "range_in_decades": 1.2, "log10_of_D_at_the_edge": "the same"}, "200 °C": {"log10_of_D_in_cm²/s": {"r²SCAN": -16.9, "HSE06": -17.6, "DD-PBE0": -17.6, "HISS": -17.0, "HSE06, relaxed": -17.5}, "range_in_decades": 0.6, "log10_of_D_at_the_edge": "the same"}, "300 °C": {"log10_of_D_in_cm²/s": {"r²SCAN": -13.9, "HSE06": -14.6, "DD-PBE0": -14.6, "HISS": -14.4, "HSE06, relaxed": -14.6}, "range_in_decades": 0.7, "log10_of_D_at_the_edge": "the same"}, "400 °C": {"log10_of_D_in_cm²/s": {"r²SCAN": -11.8, "HSE06": -12.5, "DD-PBE0": -12.5, "HISS": -12.6, "HSE06, relaxed": -12.5}, "range_in_decades": 0.8, "log10_of_D_at_the_edge": "the same"}}, "Arrhenius_fit_of_D": {"activation_energy_eV": {"r²SCAN": 1.61, "HSE06": 1.59, "DD-PBE0": 1.58, "HISS": 1.37, "HSE06, relaxed": 1.58}, "log10_of_D0_in_cm²/s": {"r²SCAN": 0.2, "HSE06": -0.6, "DD-PBE0": -0.7, "HISS": -2.4, "HSE06, relaxed": -0.7}}, "notes": ["The defect was undone at 39 minima of charge +2, and gains of up to 0.71 eV were added back at 59 of all 384.", "At 1 of these sites and saddles the modes failed, or didn't suit a minimum or a saddle, so the others' stand in.", "The closing checks raised the way's top by 0.12 eV in r²SCAN, and no other way was tried after that.", "At 1 of the converged sites and tops the run in relaxed HSE06 failed or moved away, so the HSE06 single point stands in, plus the others' mean change on relaxing."], "run_times": ["rough r²SCAN relaxations of a search, in our DFT code, 146 runs (174 atoms): 34 to 1,478 s each on 4 vCPUs (AMD EPYC, Intel Xeon).", "rough r²SCAN searches for saddles, from guesses or nudged elastic bands, with their descents, in our DFT code, 228 runs (173 atoms): 470 to 5,323 s each on 4 vCPUs (AMD EPYC, Intel Xeon).", "rough r²SCAN nudged elastic bands with twice the images, and their saddles and descents, in our DFT code (173 atoms): 660 s on 8 vCPUs (AMD EPYC).", "r²SCAN relaxation and single point, in our DFT code, 2 runs (173 atoms): 260 to 338 s each on 8 vCPUs (Intel Xeon).", "single points in HSE06, DD-PBE0, HISS, with the search for lower states, in our DFT code, 23 runs (173 atoms): 40 to 86 s each on one H100.", "HSE06 relaxation and single point, in our DFT code, 2 runs (173 atoms): 24 s each on one H100.", "the whole cell's rough r²SCAN force constants, by finite differences, in our DFT code, 23 runs (173 atoms): 136 to 195 s each on one H100.", "r²SCAN saddle search and single point, in our DFT code, 21 runs (173 atoms): 209 to 546 s each on 8 vCPUs (AMD EPYC, Intel Xeon).", "HSE06 saddle search and single point, in our DFT code, 21 runs (173 atoms): 29 to 72 s each on one H100.", "the molecule O₂ in each method, in our DFT code (2 atoms): 58 s on one H200."]}